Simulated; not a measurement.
{"formula": "LaRhPtSb2", "space_group": "P4/nmm", "property": "Bader charges", "method": {"name": "r²SCAN, with Bader's analysis of the density", "program": "our DFT code", "known_error": "In our tests on over 100 crystals, our DFT code's and VASP's mean charges of an element differed by 0.01 e in the median, and by about 0.3 e at most, in perchlorates, where our DFT code's match a calculation with all the electrons."}, "notes": ["Sites are numbered by element in the order of the structure's list, and are given only where an element's atoms differ by 0.05 e or more.", "A Bader charge is not an oxidation state: in a salt it's usually smaller, and in an alloy it also counts how the atoms share the space.", "Our own script averages the atoms' charges, and gives any maximum of the density on a bond between two like atoms of a non-metal or metalloid to those atoms.", "Electrons between the atoms, as in an electride, count as an atom's unless the density has a maximum there.", "The values leave out spin–orbit coupling.", "The remaining notes are on the crystal's structure and ground state.", "The magnetic orders were compared without spin–orbit coupling, which is strong on Rh, and can change which is lowest."], "caution": "The crystal's structure or ground state is in some doubt; see the notes after the results.", "values": {"mean_charges_e": {"La": 1.63, "Rh": -0.71, "Pt": -1.26, "Sb": 0.17}, "charges_of_unlike_sites_e": {"Sb1": 0.33, "Sb2": 0.01}, "mean_basin_volumes_Å3": {"La": 22.8, "Pt": 24.9, "Rh": 20.8, "Sb": 22.0}}, "structure": {"origin_choice": 2, "cell": {"a": 4.573, "c": 10.756}, "sites": [["La", "2c", 0.25, 0.25, 0.2369], ["Pt", "2c", 0.25, 0.25, 0.6307], ["Rh", "2a", 0.75, 0.25, 0], ["Sb", "2b", 0.75, 0.25, 0.5], ["Sb", "2c", 0.25, 0.25, 0.874]], "relaxed_in": "r²SCAN", "starting_structure": "a guess, made by putting other elements into a known structure and scaling its cell"}, "ground_state": {"method": "r²SCAN", "program": "our DFT code", "energy_above_hull_meV_per_atom": 64, "magnetic_order": "antiferromagnetic", "kind_of_order_is_decided_in_this_method": false}, "notes_on_the_results": {"notes": ["The remaining notes are on the crystal's structure and ground state.", "The magnetic order is undecided, since the lowest states are too close to rank with confidence. DFT often gives a metal weak moments that the real one lacks, so this one's may not be real."]}, "run_times": {"this_property": ["Our DFT code, r²SCAN single point with Bader charges (20 atoms, 256 k-points, spin-polarised): 64 s on 16 vCPUs (Intel Xeon)."]}}